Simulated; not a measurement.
{"material": "P4/mmm NbRu(101) on I-42d AgInSe₂(110)", "family": "metals on semiconductors and insulators", "design": {"substrate": "AgInSe2", "film": "NbRu", "fit": 1}, "method": "One abrupt interface between two stoichiometric slabs in vacuum, at 0 K, with the film strained to the substrate. Indices are on the axes of each space group's standard setting. Each crystal was relaxed beforehand in r²SCAN+rVV10 in VASP. The learned potential PET-MAD ranked its faces and endings, and with D3 chose the arrangement, and but for magnetic metals and some other magnets set the film's thinning and inner displacements and each slab's far face, which DFT holds as they are. r²SCAN+rVV10 in our DFT code (PAW, 480 eV, dipole correction) relaxed up to 6 Å on each side of the interface, and the same atoms of each slab alone, for up to three pairs of endings. The values are those of the pair with the highest work of separation less the cost of its two cuts, which is the potential's less what the bare slabs gain in DFT. Band edges are those of the unstrained bulk crystals in HSE06, plus any spin–orbit shift from r²SCAN in VASP, lined up by the atoms' potentials in each slab's middle, and followed to the interface along any field there.", "check_against_measurements": {"summary": "The barriers were compared with published measurements on 249 pairs, whatever face was measured and with a pair's two barriers related by its measured gap, and were 0.45 eV off for electrons and 0.53 for holes (root mean square), with the largest misses on wide gaps. Their differences between two substrates under one metal beat predicting none, though for electrons only narrowly without the gaps of over 5 eV, but those between two metals on one substrate didn't: they were 0.44 eV off against 0.38, though 70% of those measured at 0.2 eV or more had the right sign. The works were compared with those of 62 pairs, mostly from liquid drops on ceramics or glass and then raised by 28% (the median by which the solid metals' calculated surface energies exceed their liquids' measured surface tensions), and were 0.76 J/m² too high on average, most of all on nitrides, SiC and diamond, and their differences were worse than predicting none (1.04 against 0.54 J/m²). The dipole is unchecked. Where two metals' barriers were calculated to differ by 0.65 eV or more, the measured difference was typically a third of that, so a ranking of metals is the calculation's, and may not hold in real contacts. The 25 electron barriers that were calculated at 0.6 eV or less, with 1.5 eV or more for holes, were 0.5 eV too low on average. About a fifth of the library was added after this comparison: most of its magnets, ordered alloys and semimetals, every crystal of over 24 atoms, and those with Pr, Nd or a noble gas. Eleven electron barriers with those metals, seven of them Cr's, were then 0.77 eV off, or 0.43 without Cr on BN, which was 2.2 eV too low. Three more were stopped unfinished.", "properties": {"electron barrier": {"bar": "missed, with an error in a change of substrate of 0.63 eV, against a bar of 0.40 and 1.31 for predicting no change", "least_change_taken_as_resolved": "0.65 eV"}, "hole barrier": {"bar": "missed, with an error in a change of substrate of 0.80 eV, against a bar of 0.40 and 1.71 for predicting no change", "least_change_taken_as_resolved": "0.8 eV"}}, "failed": {"a barrier's change between two metals on one substrate": "an error of 0.44 eV, against a bar of 0.40 and 0.38 for predicting no change", "work of separation": "an error in a change of 1.04 J/m², against a bar of 0.45 and 0.54 for predicting no change"}}, "known_limit": "Against measurements of liquid metals on crystals with a gap, this method's works of separation did worse than predicting no change. They are those of ideal, clean faces, and can be many times the measured ones, above all on diamond, SiC and nitrides. Our DFT code often warns that a k-mesh, which is shifted off Γ, lacks the crystal's symmetry. For 107 bulk crystals with that warning, the HSE06 gaps were within 0.1 eV of VASP's. Its effect on the slabs is untested.", "warnings": ["Nothing tests how far the two crystals would react in time, or whether this interface could be grown. Other faces, endings or oxygen contents can give very different values."], "caution": "Some of these results are doubtful; see the notes after them.", "substrate": {"formula": "AgInSe2", "space_group": "I-42d", "lattice_lengths_A": [6.128, 6.128, 11.779], "face": "(110)", "cells_in_the_ending": 1, "outer_planes_before_relaxing": "AgInSe₂, AgInSe₂ at 2.2 Å", "on_the_relaxed_bare_face": "each element's outermost atom lies at a depth of 0.0 Å for Se, 1.1 Å for In and 1.2 Å for Ag", "hse06_gap_eV": 0.88, "r2scan_rvv10_gap_without_spin_orbit_coupling_eV": 0.36, "spin_orbit_coupling_included": true, "bare_ionisation_energy_eV": 5.91, "bare_electron_affinity_eV": 5.03}, "film": {"formula": "NbRu", "space_group": "P4/mmm", "lattice_lengths_A": [3.039, 3.039, 3.399], "face": "(101)", "cells_in_the_ending": 1, "outer_planes_before_relaxing": "NbRu, NbRu at 2.3 Å", "on_the_relaxed_bare_face": "each element's outermost atom lies at a depth of 0.0 Å for Nb and 0.3 Å for Ru", "note": "The lattice lengths are the unstrained crystal's, and the bare levels the strained film's.", "bare_work_function_eV": 4.42}, "fit": "4 cells of NbRu(101) on 1 of AgInSe₂(110), with [12-1] along [1-11], in 51.0 Å² and 92 atoms; the film is strained by −3.1% and −5.0% in the plane and +4.7% along its normal", "values": {"electron_barrier_eV": -0.29, "hole_barrier_eV": 1.17, "work_of_separation_J_per_m2": 2.0, "shortest_distance_across_A": 2.59, "interface_dipole_eV": -0.32}, "standard_errors": {"electron_barrier_eV": 0.29, "hole_barrier_eV": 0.29, "interface_dipole_eV": 0.29}, "definitions": {"electron_barrier_eV": "The substrate's conduction edge less the Fermi level.", "hole_barrier_eV": "The Fermi level less the substrate's valence edge.", "work_of_separation_J_per_m2": "The energy to part the interface into two relaxed slabs, with the film still strained.", "shortest_distance_across_A": "The shortest distance between an atom of the substrate and one of the film.", "interface_dipole_eV": "How far joining raises the film's levels against the substrate's, from where a common vacuum level puts them.", "standard_errors": "Rough allowances for tied endings, a field in a slab, charge in r²SCAN's bands or a semimetal's gap on the k-mesh. They aren't statistical, and leave out the method's own error."}, "search": ["the learned potential PET-MAD, with D3's dispersion, relaxed 32 placings, and has a work of separation of 2.30 J/m² for this one", "AgInSe₂ ends, before relaxing and in one cell of its face, in AgInSe₂, AgInSe₂ at 2.2 Å", "NbRu ends, before relaxing and in one cell of its face, in NbRu, NbRu at 2.3 Å"], "other_endings": [], "bonding": "shortest distance across 2.59 Å (Nb–Se, the film's atom first); contacts within 1.17 times their covalent radii and 0.7 Å of both atoms' shortest: Nb–Se 7.8 per nm² at 2.59–2.76 Å, Ru–Se 3.9 per nm² at 2.60–2.78 Å, Ru–In 2.0 per nm² at 2.61 Å, Ru–Ag 2.0 per nm² at 2.72 Å, Nb–Ag 3.9 per nm² at 2.90–3.02 Å, Nb–In 3.9 per nm² at 3.06–3.15 Å", "structure": {"cell_A": [[7.312, 0.0, 0.0], [-2.176, 6.981, 0.0], [0.0, 0.0, 50.4]], "symbols": "Se Ag In Se Se Ag In Se Se Ag In Se Se Ag In Se Se Ag In Se Se Ag In Se Se Ag In Se Se Ag In Se Se Ag In Se Se Ag In Se Se Ag In Se Nb Ru Nb Ru Nb Ru Nb Ru Nb Ru Nb Ru Nb Ru Nb Ru Nb Ru Nb Ru Nb Ru Nb Ru Nb Ru Nb Ru Nb Ru Nb Ru Nb Ru Nb Ru Nb Ru Nb Ru Nb Ru Nb Ru Nb Ru Nb Ru", "substrate_atoms": 44, "positions_from_the_learned_potential_A": [[2.7, 6.18, 6.98], [2.33, 3.94, 8.15], [6.84, 0.23, 8.11], [0.02, 2.69, 7.53], [-0.86, 6.19, 9.65], [1.83, 6.79, 9.36], [-1.11, 3.61, 9.66], [3.83, 2.53, 9.73], [0.09, 2.65, 11.78], [7.29, 0.0, 11.81], [2.56, 3.46, 11.8], [2.64, 6.07, 11.8], [3.74, 2.6, 13.94], [6.22, 3.49, 13.97], [3.66, 0.0, 13.97], [-0.98, 6.13, 13.99], [2.68, 6.13, 16.11], [2.57, 3.49, 16.13], [7.31, 0.0, 16.13], [0.08, 2.6, 16.16], [-1.0, 6.09, 18.28], [3.66, 0.0, 18.3], [6.22, 3.49, 18.3], [3.77, 2.64, 18.32], [0.11, 2.64, 20.44], [7.31, 0.0, 20.47], [2.57, 3.49, 20.47], [2.65, 6.09, 20.49], [3.74, 2.6, 22.61], [6.22, 3.49, 22.63], [3.66, 0.0, 22.63], [-0.98, 6.13, 22.66], [2.6, 6.29, 24.91], [2.44, 3.73, 24.54], [5.09, 6.96, 24.75], [0.12, 2.56, 24.82], [-0.92, 6.06, 26.83], [3.62, 0.31, 27.14], [6.18, 3.45, 26.87], [3.63, 2.87, 26.82], [-0.64, 2.44, 29.32], [-1.91, 6.13, 29.21], [3.54, 3.58, 29.26], [1.8, 5.95, 29.44], [0.42, 1.55, 43.42], [5.27, 0.69, 43.17], [4.27, 6.78, 40.93], [-0.75, 2.43, 41.17], [0.12, 1.14, 38.61], [4.96, 0.27, 38.61], [3.6, 5.89, 36.34], [5.87, 1.51, 36.09], [7.03, 0.62, 33.87], [2.38, 6.72, 33.84], [3.6, 5.85, 31.38], [5.81, 1.46, 31.75], [0.62, 6.79, 43.42], [-1.84, 5.92, 43.17], [-0.67, 5.03, 40.93], [1.62, 0.69, 41.17], [0.31, 6.38, 38.61], [5.16, 5.5, 38.61], [5.97, 4.14, 36.33], [-1.25, 6.75, 36.09], [-0.09, 5.85, 33.87], [4.76, 4.97, 33.88], [5.94, 4.13, 31.31], [-1.24, 6.77, 31.79], [5.36, 3.3, 43.42], [2.9, 2.43, 43.17], [4.08, 1.54, 40.93], [4.19, 4.18, 41.17], [5.06, 2.89, 38.61], [2.59, 2.01, 38.61], [3.4, 0.65, 36.33], [3.49, 3.26, 36.1], [4.68, 2.36, 33.89], [2.2, 1.49, 33.9], [3.37, 0.61, 31.37], [3.45, 3.2, 31.81], [2.99, 5.04, 43.42], [0.53, 4.18, 43.17], [1.71, 3.29, 40.93], [1.82, 5.92, 41.17], [2.69, 4.63, 38.61], [0.22, 3.76, 38.61], [1.02, 2.39, 36.33], [1.12, 5.01, 36.1], [2.28, 4.11, 33.9], [-0.17, 3.23, 33.84], [1.01, 2.36, 31.35], [1.05, 4.92, 31.74]], "relaxed_positions_A": [[2.7, 6.18, 6.98], [2.33, 3.94, 8.15], [6.84, 0.23, 8.11], [0.02, 2.69, 7.53], [-0.86, 6.19, 9.65], [1.83, 6.79, 9.36], [-1.11, 3.61, 9.66], [3.83, 2.53, 9.73], [0.09, 2.65, 11.78], [7.29, 0.0, 11.81], [2.56, 3.46, 11.8], [2.64, 6.07, 11.8], [3.74, 2.6, 13.94], [6.22, 3.49, 13.97], [3.66, 0.0, 13.97], [-0.98, 6.13, 13.99], [2.68, 6.13, 16.11], [2.57, 3.49, 16.13], [7.31, 0.0, 16.13], [0.08, 2.6, 16.16], [-1.0, 6.09, 18.28], [3.66, 0.0, 18.3], [6.22, 3.49, 18.3], [3.77, 2.64, 18.32], [0.11, 2.64, 20.44], [7.31, 0.0, 20.47], [2.57, 3.49, 20.47], [2.65, 6.09, 20.49], [3.74, 2.6, 22.61], [6.22, 3.49, 22.63], [3.66, 0.0, 22.63], [-0.98, 6.13, 22.66], [2.64, 6.25, 24.85], [2.58, 3.64, 24.72], [5.13, 6.99, 24.78], [0.17, 2.6, 24.75], [-0.95, 6.09, 26.88], [3.64, 0.21, 27.07], [6.41, 3.43, 26.97], [3.8, 2.8, 26.9], [-0.65, 2.33, 29.4], [-1.86, 6.15, 29.29], [3.62, 3.65, 29.31], [1.74, 5.93, 29.54], [0.24, 1.25, 43.52], [5.09, 0.39, 43.27], [4.09, 6.48, 41.03], [-0.93, 2.14, 41.27], [-0.06, 0.84, 38.71], [4.78, -0.03, 38.71], [3.63, 5.84, 36.4], [5.88, 1.47, 36.26], [7.05, 0.57, 33.99], [2.38, 6.66, 33.95], [3.59, 5.8, 31.49], [5.84, 1.41, 31.9], [0.44, 6.49, 43.52], [-2.03, 5.62, 43.27], [-0.85, 4.74, 41.03], [1.44, 0.39, 41.27], [0.13, 6.08, 38.71], [4.97, 5.21, 38.71], [5.99, 4.1, 36.4], [-1.23, 6.71, 36.26], [-0.07, 5.8, 33.97], [4.77, 4.91, 33.97], [5.92, 4.06, 31.42], [-1.25, 6.71, 31.88], [5.18, 3.0, 43.52], [2.72, 2.13, 43.27], [3.9, 1.25, 41.03], [4.01, 3.88, 41.27], [4.88, 2.59, 38.71], [2.41, 1.72, 38.71], [3.42, 0.61, 36.4], [3.5, 3.21, 36.26], [4.7, 2.32, 34.01], [2.21, 1.45, 33.98], [3.41, 0.52, 31.53], [3.45, 3.11, 31.86], [2.81, 4.74, 43.52], [0.35, 3.88, 43.27], [1.52, 2.99, 41.03], [1.63, 5.63, 41.27], [2.5, 4.33, 38.71], [0.03, 3.46, 38.71], [1.03, 2.36, 36.39], [1.14, 4.96, 36.26], [2.3, 4.08, 33.98], [-0.14, 3.2, 33.93], [1.0, 2.29, 31.46], [1.0, 4.81, 31.76]], "largest_force_eV_per_A": 0.064}, "notes_on_the_results": {"warnings": ["The Fermi level has reached r²SCAN's own conduction band, whose carriers hold it back, so the barriers are less sure. The edges are read just behind the relaxed atoms.", "A negative barrier's size isn't reliable, since the edges were corrected after the charge had settled, and the k-mesh misses the band's extremum. It means that there is little or no barrier, and that the other is about the gap."]}, "run_times": ["structure search with the learned potential PET-MAD and D3 (92 atoms): 175 s on 16 vCPUs (Intel Xeon).", "r²SCAN+rVV10 potentials and edges of a bulk crystal in our DFT code (8 atoms): 7 s on 16 vCPUs (AMD EPYC).", "HSE06 band edges of a bulk crystal in our DFT code (8 atoms): 14 s on 16 vCPUs (AMD EPYC).", "r²SCAN+rVV10 relaxation of a slab in our DFT code, 3 runs (44 to 92 atoms): 35 to 542 s each on 16 vCPUs (AMD EPYC, Intel Xeon).", "r²SCAN+rVV10 single point of a slab in our DFT code (92 atoms): 254 s on 60 vCPUs (Intel Xeon).", "r²SCAN+rVV10 single point of a slab in our DFT code, 2 runs (44 to 48 atoms): 95 to 180 s each on 16 vCPUs (Intel Xeon)."]}